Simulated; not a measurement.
{"subject": "Diffusion of O as an interstitial along the (211) twin boundary of CuAl2 (θ phase)", "series": ["Interstitials diffusing along the (211) twin boundary of CuAl2 (θ phase), in which the moving element changes", "Diffusion of O as an interstitial along grain boundaries of CuAl2 (θ phase), in which the boundary changes"], "method": "Plane-wave PAW r²SCAN, at a cutoff of 540 eV, with no spin–orbit coupling, zero-point energy, tunnelling or entropy. The periodic cell has 144 sites and one defect, 8.4 Å from its images. Its size is fixed, as are the atoms at its second boundary, 14.1 Å away. The perfect crystal's cell has 96 sites, and meshes that are about as dense. A learned potential proposed the defect's forms and the hops between them, some of several atoms at once, within about 4.5 Å of the boundary. An optimiser of ours then relaxed on r²SCAN's forces the forms that might be lowest, and the forms and saddles of the lowest routes, aiming at 0.03 eV/Å, on 5 k-points and with a Gaussian smearing of 0.25 eV. Those runs had no spin. Hops in which atoms pass from site to site in a ring round the cell, or that take an antisite about half its width from the rest of the defect, were left out. Each relaxed hop was traced from end to end, in steps that move no atom by more than about 1 Å, so a short one may have no points but its ends and its top. No frequencies were calculated. Each energy is a single point on 27 k-points, with a search for lower electronic states, extrapolated from a smearing of 0.15 eV. There the program solves a few k-points and interpolates to the rest, and the search's trials take a coarser mesh. The other methods are such single points on r²SCAN's deciding structures, on 27 k-points, scaled to their own volume of CuAl2: PBEsol (510 eV, lengths × 1.0011) and RPBE (510 eV, lengths × 1.0199). Lengths, charges and moments are r²SCAN's. A route is a chain of hops that carries O on without end, at least partly along the named direction, and its migration barrier is its highest point over that defect's lowest form. Each migration barrier counts from the lowest state in its own cell, so where the boundary binds the mover it can have a higher one than the crystal and still carry more.", "known_errors": "In random cases without a gap, a second search, twice as hard and on another potential, changed the easiest direction's value by 0.03 eV on average (2% of the mean value), and by over 0.1 eV in 4 of 32, and the other direction's by 0.02 eV on average (1% of the mean value), and by over 0.1 eV in 3 of 32. In tests, mostly of metals' grain boundaries, a new search in a cell of about twice the area changed the easiest direction's value by 0.15 eV on average (8% of the mean value), and by over 0.1 eV in 7 of 12, and the other direction's by 0.13 eV on average (6% of the mean value), and by over 0.1 eV in 3 of 11. One ordered boundary or interface at 0 K isn't a real one, which is more disordered and has many routes.", "lab_check": "Too few measurements could be compared to pass or fail our migration barriers in conducting compounds. The mean error of r²SCAN was 1.56 eV for 3 loosely measured activation energies of guests in films of TiN (205% of their size, with all of ours too high). Such measurements disagree widely, and a film may have open gaps between its grains.", "clean_boundary": {"method": "r²SCAN", "crystal": "θ phase", "disorientation_deg": 68.16, "energy_J_m2": 0.283, "excess_volume_A": -0.0, "work_of_separation_J_m2": 2.2, "roomiest_hole_radius_A": 2.11, "roomiest_hole_radius_in_the_bulk_A": 1.85, "repeat_in_coincidence_cells": 1, "found_by": "A search of 873 trials on interatomic potentials, ranked by the learned PET-MAD, varied the grains' slide, the boundary's number of atoms and its repeat, at the crystal's composition. r²SCAN relaxed the lowest candidates, and this is the lowest of those that ended soundly, or the simplest that ties with it."}, "in_the_perfect_crystal": [{"defect": "O as an interstitial", "searched": {"PET-MAD": {"starts": 27, "forms": 2, "paths": 23}, "r²SCAN": {"forms": 1, "paths": 1}}, "forms": [{"form": "A", "O": {"neighbours_A": {"Al": [1.92, 1.92, 1.92, 1.92]}, "next_atom_beyond_those_A": 3.07, "Voronoi_volume_A3": 10.5}, "over_the_lowest_form_eV": {"r²SCAN": 0.0}}], "main_hops": [{"hop": 1, "between_forms": ["A", "A"], "atoms_that_move_A": [["O", 2.4]], "O_at_the_top": {"neighbours_A": {"Al": [1.76, 1.76, 1.98]}, "next_atom_beyond_those_A": 2.66, "Voronoi_volume_A3": 10.8, "Bader_charge_e": -1.82}, "top_over_its_two_ends_eV": {"r²SCAN": [1.36, 1.36]}, "top_over_the_lowest_form_eV": {"r²SCAN": 1.36}}], "lowest_route_in_any_direction": {"hops_in_a_repeat": 2, "repeat_A": 4.8, "highest_hop": 1, "migration_barrier_eV": {"r²SCAN": 1.36, "PBEsol": 1.18, "RPBE": 1.07}}}], "at_the_boundary": [{"defect": "O as an interstitial", "searched": {"PET-MAD": {"starts": 224, "forms": 21, "paths": 134}, "r²SCAN": {"forms": 4, "paths": 4, "further_tops_looked_at": 6}}, "forms": [{"form": "A", "O": {"height_A": 0.42, "neighbours_A": {"Al": [1.85, 1.87, 1.89, 2.03]}, "next_atom_beyond_those_A": 3.02, "Voronoi_volume_A3": 11.0}, "over_the_lowest_form_eV": {"r²SCAN": 0.0}}, {"form": "B", "O": {"height_A": 0.69, "neighbours_A": {"Al": [1.76, 1.78, 1.84]}, "next_atom_beyond_those_A": 2.81, "Voronoi_volume_A3": 11.2}, "over_the_lowest_form_eV": {"r²SCAN": 0.76}}, {"form": "C", "O": {"height_A": 0.26, "neighbours_A": {"Al": [1.78, 1.8, 1.81]}, "next_atom_beyond_those_A": 2.69, "Voronoi_volume_A3": 11.0}, "over_the_lowest_form_eV": {"r²SCAN": 1.02}}], "main_hops": [{"hop": 1, "between_forms": ["A", "C"], "atoms_that_move_A": [["O", 2.12]], "O_at_the_top": {"height_A": 0.22, "neighbours_A": {"Al": [1.81, 1.89, 1.9]}, "next_atom_beyond_those_A": 2.52, "Voronoi_volume_A3": 10.7}, "top_over_its_two_ends_eV": {"r²SCAN": [1.38, 0.37]}, "top_over_the_lowest_form_eV": {"r²SCAN": 1.38}}, {"hop": 2, "between_forms": ["B", "C"], "atoms_that_move_A": [["O", 2.52]], "O_at_the_top": {"height_A": 0.2, "neighbours_A": {"Al": [1.76, 1.79, 1.84]}, "next_atom_beyond_those_A": 2.86, "Voronoi_volume_A3": 11.5, "Bader_charge_e": -1.85}, "top_over_its_two_ends_eV": {"r²SCAN": [0.84, 0.59]}, "top_over_the_lowest_form_eV": {"r²SCAN": 1.6}}, {"hop": 3, "between_forms": ["A", "B"], "atoms_that_move_A": [["O", 2.97]], "O_at_the_top": {"height_A": 0.25, "neighbours_A": {"Al": [1.81, 1.83, 1.85]}, "next_atom_beyond_those_A": 2.71, "Voronoi_volume_A3": 11.5}, "top_over_its_two_ends_eV": {"r²SCAN": [1.65, 0.89]}, "top_over_the_lowest_form_eV": {"r²SCAN": 1.65}}], "lowest_route_along_[01-1]": {"hops_in_a_repeat": 3, "repeat_A": {"[01-1]": 0.84, "normal to [01-1]": 4.8}, "highest_hop": 3, "migration_barrier_eV": {"r²SCAN": 1.65, "PBEsol": 1.54, "RPBE": 1.41}}, "lowest_route_along_the_normal_to_[01-1]": {"hops_in_a_repeat": 3, "repeat_A": {"[01-1]": 0.84, "normal to [01-1]": 4.8}, "highest_hop": 3, "migration_barrier_eV": {"r²SCAN": 1.65, "PBEsol": 1.54, "RPBE": 1.41}}}], "result": {"in the perfect crystal": {"migration_barrier_eV": {"r²SCAN": 1.36, "PBEsol": 1.18, "RPBE": 1.07}}, "along [01-1]": {"migration_barrier_eV": {"r²SCAN": 1.65, "PBEsol": 1.54, "RPBE": 1.41}}, "along the normal to [01-1]": {"migration_barrier_eV": {"r²SCAN": 1.65, "PBEsol": 1.54, "RPBE": 1.41}}, "segregation_energy_eV_negative_if_bound": {"r²SCAN": -0.39, "PBEsol": -0.41, "RPBE": -0.39}, "easiest_top_over_the_lowest_state_in_the_perfect_crystal_eV": {"r²SCAN": 1.25, "PBEsol": 1.13, "RPBE": 1.01}, "easiest_direction_less_the_perfect_crystal_eV": {"r²SCAN": 0.29, "PBEsol": 0.36, "RPBE": 0.33}, "agreement": "The methods agree on the sign. In r²SCAN, PBEsol and RPBE the migration barrier is higher along the boundary. They span 0.07 eV, or 19% of the largest.", "with_the_segregation_energy_counted": {"about": "That difference plus the segregation energy is the change in the activation energy of the flux that this defect carries, while it's dilute and in equilibrium with the perfect crystal. A strongly bound one soon fills its sites, and then gains less. Another defect may carry more.", "easiest_direction_less_the_perfect_crystal_eV": {"r²SCAN": -0.11, "PBEsol": -0.05, "RPBE": -0.06}, "agreement": "In r²SCAN and RPBE that flux has a lower activation energy along the boundary. In PBEsol the difference is within 0.05 eV of zero. They span 0.06 eV, or 55% of the largest."}, "log10_rates": {"about": "The common logarithm of (kT/h) exp(−E/kT), per second, with that migration barrier as E. The prefactor is assumed, and entropies and correlation are left out, so it may be off by a few powers of ten. It's for a defect that is already there.", "at_100_C": {"easiest direction": {"r²SCAN": -9.4, "PBEsol": -7.9, "RPBE": -6.2, "spread": 3.2}, "perfect crystal": {"r²SCAN": -5.5, "PBEsol": -3.0, "RPBE": -1.6, "spread": 3.9}}, "at_400_C": {"easiest direction": {"r²SCAN": 0.8, "PBEsol": 1.6, "RPBE": 2.6, "spread": 1.8}, "perfect crystal": {"r²SCAN": 3.0, "PBEsol": 4.3, "RPBE": 5.1, "spread": 2.1}}}}, "structures": {"of": "O as an interstitial, at the boundary, relaxed in r²SCAN", "cell_A": [[6.8402, -4.8015, 0.0], [1.689, 9.603, 0.0], [0.0, 0.0, 28.1067]], "boundary_at_z_A": 14.05, "symbols": "Cu Al Al Al Al Cu Cu Al Al Al Al Cu Cu Al Al Al Al Cu Cu Al Al Al Al Cu Cu Al Al Al Al Cu Cu Al Al Al Al Cu Cu Al Al Al Al Cu Cu Al Al Al Al Cu Cu Al Al Al Al Cu Cu Al Al Al Al Cu Cu Al Al Al Al Cu Cu Al Al Al Al Cu Cu Al Al Al Al Cu Cu Al Al Al Al Cu Cu Al Al Al Al Cu Cu Al Al Al Al Cu Cu Al Al Al Al Cu Cu Al Al Al Al Cu Cu Al Al Al Al Cu Cu Al Al Al Al Cu Cu Al Al Al Al Cu Cu Al Al Al Al Cu Cu Al Al Al Al Cu Cu Al Al Al Al Cu O", "lowest_form_A": [[1.46, 2.08, 0.71], [5.3, 4.05, 1.02], [6.82, 1.18, 1.32], [2.38, 4.43, 1.5], [3.8, 1.88, 1.7], [7.63, 3.55, 1.82], [1.59, 2.34, 26.37], [5.43, 0.67, 26.75], [0.71, 0.08, 27.03], [3.82, 3.08, 27.09], [7.02, 2.82, 27.39], [3.09, 0.71, 27.65], [2.31, 6.88, 0.71], [6.14, 8.85, 1.02], [7.67, 5.98, 1.32], [3.22, 9.23, 1.5], [4.64, 6.68, 1.7], [8.48, 8.35, 1.82], [2.43, 7.14, 26.37], [6.27, 5.47, 26.75], [1.55, 4.88, 27.03], [4.67, 7.88, 27.09], [7.87, 7.62, 27.39], [3.93, 5.51, 27.65], [5.32, 0.29, 3.06], [1.45, 2.05, 3.26], [3.85, 4.22, 3.68], [6.15, 2.61, 3.7], [8.48, 4.71, 4.0], [3.8, 1.75, 4.24], [2.29, 3.21, 5.4], [5.3, 0.22, 5.6], [7.64, 2.36, 5.92], [2.31, 0.74, 6.06], [4.65, 2.9, 6.34], [8.49, 4.69, 6.55], [6.14, 1.36, 7.71], [2.29, 3.14, 7.95], [3.8, 0.5, 8.29], [6.98, 3.68, 8.34], [0.81, 1.0, 8.69], [4.64, 2.83, 8.89], [3.15, 4.26, 10.11], [6.14, 1.3, 10.25], [0.78, 3.41, 10.51], [3.19, 1.79, 10.75], [5.52, 3.98, 11.0], [0.82, 0.94, 11.25], [6.97, 2.44, 12.32], [3.27, 4.34, 12.62], [7.8, 4.72, 12.94], [4.73, 1.7, 13.02], [1.42, 1.83, 13.42], [5.47, 4.07, 13.62], [7.09, 2.7, 14.76], [3.26, 0.71, 15.07], [1.61, 3.6, 15.5], [6.14, 0.35, 15.53], [4.74, 2.92, 15.77], [0.91, 1.23, 15.9], [3.21, 4.49, 17.11], [7.08, 2.74, 17.33], [4.7, 0.57, 17.74], [2.39, 2.17, 17.79], [0.06, 0.07, 18.08], [4.73, 3.04, 18.31], [6.24, 1.58, 19.48], [3.23, 4.58, 19.67], [0.9, 2.44, 20.0], [6.23, 4.05, 20.13], [3.89, 1.9, 20.42], [0.05, 0.11, 20.63], [2.4, 3.44, 21.8], [6.25, 1.66, 22.03], [4.74, 4.3, 22.36], [1.57, 1.12, 22.42], [7.74, 3.8, 22.77], [3.91, 1.97, 22.97], [5.4, 0.53, 24.17], [2.41, 3.5, 24.33], [7.74, 1.41, 24.61], [5.37, 3.01, 24.82], [3.07, 0.8, 25.09], [7.75, 3.89, 25.32], [6.17, 5.09, 3.06], [2.3, 6.85, 3.26], [4.69, 9.02, 3.67], [7.0, 7.41, 3.71], [9.32, 9.51, 4.0], [4.65, 6.55, 4.24], [3.14, 8.01, 5.4], [6.14, 5.02, 5.61], [8.49, 7.16, 5.93], [3.15, 5.54, 6.05], [5.49, 7.7, 6.34], [9.33, 9.49, 6.55], [6.99, 6.16, 7.72], [3.14, 7.94, 7.95], [4.64, 5.3, 8.28], [7.8, 8.49, 8.33], [1.65, 5.81, 8.68], [5.47, 7.62, 8.88], [3.99, 9.07, 10.09], [6.98, 6.1, 10.25], [1.66, 8.21, 10.54], [4.03, 6.61, 10.73], [6.32, 8.79, 11.01], [1.64, 5.74, 11.22], [7.79, 7.26, 12.3], [4.02, 8.95, 12.66], [8.8, 9.45, 13.0], [5.56, 6.51, 13.02], [2.4, 6.86, 13.3], [6.36, 8.88, 13.59], [7.84, 7.42, 14.8], [4.1, 5.59, 15.11], [2.56, 8.4, 15.42], [6.98, 5.12, 15.57], [5.57, 7.71, 15.78], [1.74, 6.05, 15.91], [4.07, 9.3, 17.14], [7.91, 7.53, 17.34], [5.53, 5.37, 17.75], [3.22, 6.98, 17.79], [0.88, 4.88, 18.09], [5.57, 7.84, 18.32], [7.09, 6.38, 19.47], [4.08, 9.38, 19.69], [1.74, 7.24, 20.01], [7.07, 8.85, 20.12], [4.73, 6.69, 20.42], [0.9, 4.91, 20.64], [3.24, 8.24, 21.8], [7.09, 6.46, 22.03], [5.59, 9.1, 22.36], [2.41, 5.92, 22.42], [8.58, 8.6, 22.77], [4.75, 6.77, 22.97], [6.24, 5.34, 24.17], [3.26, 8.3, 24.33], [8.58, 6.21, 24.61], [6.21, 7.81, 24.82], [3.91, 5.6, 25.09], [8.59, 8.69, 25.31], [1.91, 3.62, 13.64]], "top_of_the_easiest_route_A": [[1.46, 2.08, 0.71], [5.3, 4.05, 1.02], [6.82, 1.18, 1.32], [2.38, 4.43, 1.5], [3.8, 1.88, 1.7], [7.63, 3.55, 1.82], [1.59, 2.34, 26.37], [5.43, 0.67, 26.75], [0.71, 0.08, 27.03], [3.82, 3.08, 27.09], [7.02, 2.82, 27.39], [3.09, 0.71, 27.65], [2.31, 6.88, 0.71], [6.14, 8.85, 1.02], [7.67, 5.98, 1.32], [3.22, 9.23, 1.5], [4.64, 6.68, 1.7], [8.48, 8.35, 1.82], [2.43, 7.14, 26.37], [6.27, 5.47, 26.75], [1.55, 4.88, 27.03], [4.67, 7.88, 27.09], [7.87, 7.62, 27.39], [3.93, 5.51, 27.65], [5.32, 0.28, 3.05], [1.45, 2.04, 3.25], [3.84, 4.2, 3.67], [6.15, 2.6, 3.7], [8.47, 4.7, 4.0], [3.8, 1.73, 4.23], [2.28, 3.18, 5.39], [5.28, 0.18, 5.6], [7.64, 2.33, 5.92], [2.29, 0.71, 6.04], [4.64, 2.88, 6.32], [8.47, 4.66, 6.55], [6.12, 1.32, 7.7], [2.26, 3.09, 7.94], [3.79, 0.43, 8.24], [6.96, 3.64, 8.34], [0.78, 0.95, 8.7], [4.62, 2.82, 8.84], [3.1, 4.24, 10.08], [6.08, 1.27, 10.22], [0.76, 3.34, 10.54], [3.08, 1.74, 10.52], [5.43, 3.92, 11.02], [0.8, 0.87, 11.28], [6.86, 2.37, 12.36], [3.16, 4.37, 12.62], [7.74, 4.66, 12.91], [4.58, 1.59, 12.76], [1.32, 1.82, 13.48], [5.4, 4.05, 13.6], [7.14, 2.86, 14.8], [3.34, 0.74, 15.16], [1.53, 3.74, 15.56], [6.1, 0.54, 15.47], [4.89, 3.11, 15.9], [0.9, 1.31, 15.98], [3.21, 4.58, 17.14], [7.15, 2.84, 17.41], [4.71, 0.64, 17.75], [2.42, 2.25, 17.79], [0.08, 0.16, 18.11], [4.74, 3.12, 18.36], [6.26, 1.65, 19.5], [3.24, 4.64, 19.7], [0.92, 2.49, 20.01], [6.25, 4.12, 20.15], [3.9, 1.95, 20.44], [0.07, 0.17, 20.65], [2.41, 3.49, 21.81], [6.26, 1.71, 22.05], [4.75, 4.33, 22.37], [1.58, 1.16, 22.43], [7.76, 3.83, 22.77], [3.92, 2.0, 22.98], [5.41, 0.55, 24.18], [2.42, 3.52, 24.34], [7.74, 1.42, 24.61], [5.37, 3.03, 24.83], [3.08, 0.82, 25.09], [7.75, 3.9, 25.32], [6.17, 5.08, 3.05], [2.29, 6.84, 3.26], [4.69, 9.01, 3.67], [6.99, 7.4, 3.7], [9.32, 9.49, 4.0], [4.64, 6.54, 4.23], [3.13, 7.99, 5.39], [6.13, 5.0, 5.6], [8.47, 7.13, 5.92], [3.14, 5.52, 6.04], [5.48, 7.66, 6.35], [9.32, 9.45, 6.55], [6.97, 6.11, 7.73], [3.12, 7.89, 7.93], [4.61, 5.27, 8.26], [7.8, 8.44, 8.34], [1.61, 5.78, 8.67], [5.46, 7.57, 8.9], [3.94, 8.99, 10.07], [6.96, 6.03, 10.26], [1.59, 8.15, 10.55], [3.96, 6.55, 10.73], [6.29, 8.76, 11.02], [1.55, 5.69, 11.22], [7.77, 7.21, 12.31], [3.92, 8.76, 12.63], [8.75, 9.39, 13.01], [5.54, 6.46, 12.99], [2.25, 6.78, 13.36], [6.29, 8.84, 13.58], [7.92, 7.58, 14.81], [4.02, 5.56, 15.04], [2.65, 8.53, 15.29], [7.04, 5.24, 15.56], [5.56, 7.69, 15.76], [1.75, 6.17, 15.93], [4.08, 9.36, 17.15], [7.92, 7.63, 17.37], [5.54, 5.43, 17.76], [3.23, 7.07, 17.79], [0.9, 4.97, 18.1], [5.6, 7.9, 18.3], [7.1, 6.45, 19.5], [4.1, 9.42, 19.7], [1.76, 7.3, 20.02], [7.09, 8.91, 20.13], [4.74, 6.75, 20.43], [0.91, 4.96, 20.65], [3.26, 8.29, 21.82], [7.1, 6.5, 22.04], [5.6, 9.14, 22.37], [2.43, 5.96, 22.42], [8.59, 8.63, 22.77], [4.76, 6.8, 22.98], [6.25, 5.35, 24.18], [3.26, 8.32, 24.34], [8.58, 6.22, 24.62], [6.22, 7.83, 24.83], [3.92, 5.62, 25.09], [8.6, 8.7, 25.32], [3.1, 1.94, 13.8]]}, "run_times": ["search for forms and paths on the learned potential PET-MAD (145 atoms): 1,078 s on 16 vCPUs (AMD EPYC).", "r²SCAN relaxations of forms, paths and saddles in the DFT code, 16 runs (97 to 145 atoms): 100 to 1,577 s each on 8 vCPUs (AMD EPYC, AMD EPYC 9755, Intel Xeon).", "search for forms and paths on the learned potential PET-MAD, 10 runs (97 to 145 atoms): 2 to 705 s each on 8 vCPUs (AMD EPYC).", "r²SCAN single point, with a search for lower electronic states, in the DFT code, 6 runs (145 atoms): 534 to 1,557 s each on 16 vCPUs (AMD EPYC, Intel Xeon).", "PBEsol stresses of the perfect crystal, for its lattice, in the DFT code (6 atoms): 51 s on 16 vCPUs (AMD EPYC).", "PBEsol single point, with a search for lower electronic states, in the DFT code, 3 runs (145 atoms): 21 to 25 s each on one H100.", "RPBE stresses of the perfect crystal, for its lattice, in the DFT code (6 atoms): 49 s on 16 vCPUs (AMD EPYC).", "RPBE single point, with a search for lower electronic states, in the DFT code, 3 runs (145 atoms): 22 to 25 s each on one H100.", "r²SCAN single point, with a search for lower electronic states, in the DFT code (144 atoms): 32 s on one H200.", "PBEsol single point, with a search for lower electronic states, in the DFT code (144 atoms): 18 s on one H200.", "RPBE single point, with a search for lower electronic states, in the DFT code (144 atoms): 19 s on one H200.", "r²SCAN single point, with a search for lower electronic states, in the DFT code, 3 runs (96 to 97 atoms): 567 to 1,043 s each on 8 vCPUs (AMD EPYC, Intel Xeon).", "PBEsol single point, with a search for lower electronic states, in the DFT code, 3 runs (96 to 97 atoms): 271 to 347 s each on 8 vCPUs (AMD EPYC, Intel Xeon).", "RPBE single point, with a search for lower electronic states, in the DFT code, 3 runs (96 to 97 atoms): 272 to 378 s each on 8 vCPUs (AMD EPYC, Intel Xeon)."]}